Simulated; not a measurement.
{"material": "Fm-3m TiN(100) on Pnma MgB₄(001)", "family": "metals on semiconductors and insulators", "design": {"substrate": "MgB4", "film": "TiN", "fit": 1}, "method": "One abrupt interface between two stoichiometric slabs in vacuum, at 0 K, with the film strained to the substrate. Indices are on the axes of each space group's standard setting. Each crystal was relaxed beforehand in r²SCAN+rVV10 in VASP. The learned potential PET-MAD ranked its faces and endings, and with D3 chose the arrangement, and but for magnetic metals and some other magnets set the film's thinning and inner displacements and each slab's far face, which DFT holds as they are. r²SCAN+rVV10 in our DFT code (PAW, 480 eV, dipole correction) relaxed up to 6 Å on each side of the interface, and the same atoms of each slab alone, for up to three pairs of endings. The values are those of the pair with the highest work of separation less the cost of its two cuts, which is the potential's less what the bare slabs gain in DFT. Band edges are those of the unstrained bulk crystals in HSE06, plus any spin–orbit shift from r²SCAN in VASP, lined up by the atoms' potentials in each slab's middle, and followed to the interface along any field there.", "check_against_measurements": {"summary": "The barriers were compared with published measurements on 249 pairs, whatever face was measured and with a pair's two barriers related by its measured gap, and were 0.45 eV off for electrons and 0.53 for holes (root mean square), with the largest misses on wide gaps. Their differences between two substrates under one metal beat predicting none, though for electrons only narrowly without the gaps of over 5 eV, but those between two metals on one substrate didn't: they were 0.44 eV off against 0.38, though 70% of those measured at 0.2 eV or more had the right sign. The works were compared with those of 62 pairs, mostly from liquid drops on ceramics or glass and then raised by 28% (the median by which the solid metals' calculated surface energies exceed their liquids' measured surface tensions), and were 0.76 J/m² too high on average, most of all on nitrides, SiC and diamond, and their differences were worse than predicting none (1.04 against 0.54 J/m²). The dipole is unchecked. Where two metals' barriers were calculated to differ by 0.65 eV or more, the measured difference was typically a third of that, so a ranking of metals is the calculation's, and may not hold in real contacts. The 25 electron barriers that were calculated at 0.6 eV or less, with 1.5 eV or more for holes, were 0.5 eV too low on average. About a fifth of the library was added after this comparison: most of its magnets, ordered alloys and semimetals, every crystal of over 24 atoms, and those with Pr, Nd or a noble gas. Eleven electron barriers with those metals, seven of them Cr's, were then 0.77 eV off, or 0.43 without Cr on BN, which was 2.2 eV too low. Three more were stopped unfinished.", "properties": {"electron barrier": {"bar": "missed, with an error in a change of substrate of 0.63 eV, against a bar of 0.40 and 1.31 for predicting no change", "least_change_taken_as_resolved": "0.65 eV"}, "hole barrier": {"bar": "missed, with an error in a change of substrate of 0.80 eV, against a bar of 0.40 and 1.71 for predicting no change", "least_change_taken_as_resolved": "0.8 eV"}}, "failed": {"a barrier's change between two metals on one substrate": "an error of 0.44 eV, against a bar of 0.40 and 0.38 for predicting no change", "work of separation": "an error in a change of 1.04 J/m², against a bar of 0.45 and 0.54 for predicting no change"}}, "known_limit": "Against measurements of liquid metals on crystals with a gap, this method's works of separation did worse than predicting no change. They are those of ideal, clean faces, and can be many times the measured ones, above all on diamond, SiC and nitrides.", "warnings": ["Nothing tests how far the two crystals would react in time, or whether this interface could be grown. Other faces, endings or oxygen contents can give very different values."], "caution": "Some of these results are doubtful; see the notes after them.", "substrate": {"formula": "MgB4", "space_group": "Pnma", "lattice_lengths_A": [5.467, 4.377, 7.393], "face": "(001)", "cells_in_the_ending": 1, "outer_planes_before_relaxing": "B₂, MgB₂ at 0.6 Å, MgB₂ at 2.2 Å, B₂ at 2.8 Å", "on_the_relaxed_bare_face": "each element's outermost atom lies at a depth of 0.0 Å for B and 0.2 Å for Mg", "hse06_gap_eV": 0.67, "r2scan_rvv10_gap_without_spin_orbit_coupling_eV": 0.44, "spin_orbit_coupling_included": false, "bare_ionisation_energy_eV": 4.49, "bare_electron_affinity_eV": 3.82}, "film": {"formula": "TiN", "space_group": "Fm-3m", "lattice_lengths_A": [4.233, 4.233, 4.233], "face": "(100)", "cells_in_the_ending": 1, "outer_planes_before_relaxing": "TiN, TiN at 2.1 Å", "on_the_relaxed_bare_face": "each element's outermost atom lies at a depth of 0.0 Å for N and 0.2 Å for Ti", "note": "The lattice lengths are the unstrained crystal's, and the bare levels the strained film's.", "bare_work_function_eV": 2.84}, "fit": "8 cells of TiN(100) on 3 of MgB₄(001), with [001] along [010], in 71.8 Å² and 276 atoms; the film is strained by +3.4% and −3.1% in the plane and +0.3% along its normal", "values": {"electron_barrier_eV": 0.89, "hole_barrier_eV": -0.22, "work_of_separation_J_per_m2": 1.66, "shortest_distance_across_A": 2.28, "interface_dipole_eV": -1.88}, "standard_errors": {"electron_barrier_eV": 0.22, "hole_barrier_eV": 0.22, "interface_dipole_eV": 0.22}, "definitions": {"electron_barrier_eV": "The substrate's conduction edge less the Fermi level.", "hole_barrier_eV": "The Fermi level less the substrate's valence edge.", "work_of_separation_J_per_m2": "The energy to part the interface into two relaxed slabs, with the film still strained.", "shortest_distance_across_A": "The shortest distance between an atom of the substrate and one of the film.", "interface_dipole_eV": "How far joining raises the film's levels against the substrate's, from where a common vacuum level puts them.", "standard_errors": "Rough allowances for tied endings, a field in a slab, charge in r²SCAN's bands or a semimetal's gap on the k-mesh. They aren't statistical, and leave out the method's own error."}, "search": ["the learned potential PET-MAD, with D3's dispersion, relaxed 32 placings of 2 pairs of endings, and has a work of separation of 1.43 J/m² for this one", "MgB₄ ends, before relaxing and in one cell of its face, in B₂, MgB₂ at 0.6 Å, MgB₂ at 2.2 Å, B₂ at 2.8 Å", "TiN ends, before relaxing and in one cell of its face, in TiN, TiN at 2.1 Å"], "other_endings": ["in the same DFT with MgB₄ ending in MgB₂, B₂ at 0.7 Å, B₂ at 1.6 Å, MgB₂ at 2.2 Å, which ranks 0.23 J/m² behind: electron barrier 0.80 eV, hole barrier −0.13 eV, dipole −1.20 eV and work of separation 1.61 J/m², with a bare ionisation energy of 3.91 eV for MgB₄ and N–B nearest across (its joined cell's furthest atom, of Mg, moved 0.68 Å; less sure, for charge in r²SCAN's own bands, a negative barrier and states deep in a bare slab's gap)"], "bonding": "shortest distance across 2.28 Å (Ti–B, the film's atom first); contacts within 1.17 times their covalent radii and 0.7 Å of both atoms' shortest: Ti–B 16.7 per nm² at 2.28–2.60 Å, N–Mg 1.4 per nm² at 2.34 Å, Ti–Mg 2.8 per nm² at 2.97–3.04 Å", "structure": {"cell_A": [[4.377, 0.0, 0.0], [0.0, 16.402, 0.0], [0.0, 0.0, 48.0]], "symbols": "B B Mg B B B B Mg B B B B Mg B B B B Mg B B B B Mg B B B B Mg B B B B Mg B B B B Mg B B B B Mg B B B B Mg B B B B Mg B B B B Mg B B B B Mg B B B B Mg B B B B Mg B B B B Mg B B B B Mg B B B B Mg B B B B Mg B B B B Mg B B B B Mg B B B B Mg B B B B Mg B B B B Mg B B B B Mg B B B B Mg B B B B Mg B B B B Mg B B B B Mg B B B B Mg B B B B Mg B B B B Mg B B B B Mg B B B B Mg B B B B Mg B B B B Mg B B Ti N Ti N Ti N Ti N Ti N Ti N Ti N Ti N Ti N Ti N Ti N Ti N Ti N Ti N Ti N Ti N Ti N Ti N Ti N Ti N Ti N Ti N Ti N Ti N Ti N Ti N Ti N Ti N Ti N Ti N Ti N Ti N Ti N Ti N Ti N Ti N Ti N Ti N Ti N Ti N Ti N Ti N Ti N Ti N Ti N Ti N Ti N Ti N", "substrate_atoms": 180, "positions_from_the_learned_potential_A": [[4.07, 3.41, 7.05], [2.49, 3.41, 7.06], [3.29, 0.26, 7.34], [1.09, 2.53, 7.59], [1.09, 4.27, 7.52], [1.09, 1.49, 8.95], [1.09, 5.17, 9.01], [3.3, 2.93, 9.2], [4.12, 0.7, 9.64], [2.44, 0.7, 9.64], [0.26, 4.73, 10.58], [1.93, 4.73, 10.58], [1.1, 2.45, 11.13], [3.28, 0.29, 11.22], [3.28, 3.95, 11.28], [3.28, 1.21, 12.7], [3.28, 3.02, 12.74], [1.09, 5.22, 12.8], [0.25, 2.0, 13.37], [1.93, 2.0, 13.37], [4.12, 3.46, 14.29], [2.44, 3.46, 14.29], [3.28, 0.24, 14.86], [1.09, 2.45, 14.92], [1.09, 4.26, 14.96], [1.09, 1.53, 16.4], [1.09, 5.18, 16.43], [3.28, 2.98, 16.5], [4.12, 0.73, 17.06], [2.44, 0.73, 17.06], [0.25, 4.74, 17.99], [1.93, 4.74, 17.99], [1.09, 2.49, 18.55], [3.28, 0.29, 18.62], [3.28, 3.94, 18.65], [3.28, 1.21, 20.1], [3.28, 3.02, 20.13], [1.09, 5.22, 20.2], [0.25, 2.0, 20.76], [1.93, 2.0, 20.76], [4.12, 3.46, 21.69], [2.44, 3.46, 21.69], [3.28, 0.24, 22.25], [1.09, 2.45, 22.32], [1.09, 4.26, 22.35], [1.1, 1.53, 23.79], [1.1, 5.14, 23.91], [3.29, 3.03, 23.99], [4.13, 0.73, 24.44], [2.44, 0.73, 24.44], [0.25, 4.73, 25.54], [1.94, 4.73, 25.54], [1.1, 2.46, 26.03], [3.29, 0.24, 25.93], [3.29, 3.93, 26.28], [3.29, 1.09, 27.36], [3.29, 2.83, 27.68], [1.1, 5.59, 27.66], [0.28, 1.75, 28.08], [1.92, 1.75, 28.08], [4.07, 8.87, 7.05], [2.49, 8.87, 7.06], [3.29, 5.73, 7.34], [1.09, 8.0, 7.59], [1.09, 9.74, 7.52], [1.09, 6.96, 8.95], [1.09, 10.64, 9.01], [3.3, 8.4, 9.2], [4.12, 6.16, 9.64], [2.44, 6.16, 9.64], [0.26, 10.19, 10.58], [1.93, 10.19, 10.58], [1.1, 7.92, 11.13], [3.28, 5.76, 11.22], [3.28, 9.42, 11.28], [3.28, 6.67, 12.7], [3.28, 8.49, 12.74], [1.09, 10.69, 12.8], [0.25, 7.47, 13.37], [1.93, 7.47, 13.37], [4.12, 8.93, 14.29], [2.44, 8.93, 14.29], [3.28, 5.71, 14.86], [1.09, 7.92, 14.92], [1.09, 9.73, 14.96], [1.09, 6.99, 16.4], [1.09, 10.65, 16.43], [3.28, 8.44, 16.5], [4.12, 6.2, 17.06], [2.44, 6.2, 17.06], [0.25, 10.2, 17.99], [1.93, 10.2, 17.99], [1.09, 7.96, 18.55], [3.28, 5.75, 18.62], [3.28, 9.41, 18.65], [3.28, 6.67, 20.1], [3.28, 8.49, 20.13], [1.09, 10.69, 20.2], [0.25, 7.47, 20.76], [1.93, 7.47, 20.76], [4.12, 8.93, 21.69], [2.44, 8.93, 21.69], [3.28, 5.71, 22.25], [1.09, 7.92, 22.32], [1.09, 9.73, 22.35], [1.1, 6.96, 23.82], [1.09, 10.68, 23.8], [3.29, 8.44, 23.91], [4.12, 6.17, 24.54], [2.45, 6.17, 24.54], [0.27, 10.32, 25.38], [1.93, 10.32, 25.38], [1.1, 8.1, 25.89], [3.28, 5.78, 26.15], [3.28, 9.52, 25.98], [3.28, 6.81, 27.63], [3.29, 8.55, 27.32], [1.09, 10.79, 27.83], [0.27, 7.83, 28.05], [1.92, 7.83, 28.05], [4.07, 14.34, 7.05], [2.49, 14.34, 7.06], [3.29, 11.2, 7.34], [1.09, 13.46, 7.59], [1.09, 15.2, 7.52], [1.09, 12.43, 8.95], [1.09, 16.11, 9.01], [3.3, 13.87, 9.2], [4.12, 11.63, 9.64], [2.44, 11.63, 9.64], [0.26, 15.66, 10.58], [1.93, 15.66, 10.58], [1.1, 13.39, 11.13], [3.28, 11.23, 11.22], [3.28, 14.89, 11.28], [3.28, 12.14, 12.7], [3.28, 13.95, 12.74], [1.09, 16.16, 12.8], [0.25, 12.94, 13.37], [1.93, 12.94, 13.37], [4.12, 14.4, 14.29], [2.44, 14.4, 14.29], [3.28, 11.18, 14.86], [1.09, 13.38, 14.92], [1.09, 15.2, 14.96], [1.09, 12.46, 16.4], [1.09, 16.12, 16.43], [3.28, 13.91, 16.5], [4.12, 11.66, 17.06], [2.44, 11.66, 17.06], [0.25, 15.67, 17.99], [1.93, 15.67, 17.99], [1.09, 13.42, 18.55], [3.28, 11.22, 18.62], [3.28, 14.87, 18.65], [3.28, 12.14, 20.1], [3.28, 13.95, 20.13], [1.09, 16.16, 20.2], [0.25, 12.94, 20.76], [1.93, 12.94, 20.76], [4.12, 14.4, 21.69], [2.44, 14.4, 21.69], [3.28, 11.18, 22.25], [1.09, 13.38, 22.32], [1.09, 15.2, 22.35], [1.09, 12.47, 23.73], [1.1, 16.11, 23.8], [3.29, 13.95, 23.89], [4.12, 11.72, 24.42], [2.44, 11.72, 24.42], [0.27, 15.66, 25.36], [1.93, 15.66, 25.36], [1.09, 13.38, 25.84], [3.28, 11.31, 25.98], [3.29, 14.88, 26.03], [3.29, 12.2, 27.47], [3.29, 14.01, 27.5], [1.12, 15.6, 27.78], [0.29, 13.09, 27.98], [1.91, 13.09, 27.98], [1.1, 2.72, 40.76], [3.29, 2.72, 40.95], [3.29, 2.72, 38.76], [1.1, 2.72, 38.78], [1.1, 2.72, 36.68], [3.29, 2.72, 36.65], [3.29, 2.71, 34.57], [1.1, 2.72, 34.58], [1.1, 2.71, 32.49], [3.29, 2.73, 32.45], [3.29, 2.72, 30.04], [1.1, 2.79, 30.43], [1.1, 6.82, 40.76], [3.29, 6.82, 40.95], [3.29, 6.82, 38.76], [1.1, 6.82, 38.78], [1.1, 6.82, 36.68], [3.29, 6.82, 36.65], [3.29, 6.82, 34.57], [1.1, 6.82, 34.57], [1.1, 6.83, 32.46], [3.29, 6.81, 32.44], [3.28, 6.82, 30.0], [1.1, 6.73, 30.4], [3.29, 4.77, 40.76], [1.1, 4.77, 40.95], [1.1, 4.77, 38.76], [3.29, 4.77, 38.78], [3.29, 4.77, 36.68], [1.1, 4.77, 36.65], [1.09, 4.77, 34.55], [3.29, 4.77, 34.57], [3.29, 4.77, 32.45], [1.1, 4.77, 32.48], [1.09, 4.75, 30.54], [3.28, 4.76, 30.36], [1.1, 10.92, 40.76], [3.29, 10.92, 40.95], [3.29, 10.92, 38.76], [1.1, 10.92, 38.78], [1.1, 10.92, 36.68], [3.29, 10.92, 36.65], [3.29, 10.92, 34.51], [1.1, 10.92, 34.53], [1.09, 10.9, 32.37], [3.29, 10.9, 32.38], [3.28, 10.92, 30.34], [1.1, 10.87, 30.17], [3.29, 8.87, 40.76], [1.1, 8.87, 40.95], [1.1, 8.87, 38.76], [3.29, 8.87, 38.78], [3.29, 8.87, 36.68], [1.1, 8.87, 36.65], [1.1, 8.87, 34.53], [3.29, 8.87, 34.55], [3.29, 8.83, 32.41], [1.1, 8.86, 32.39], [1.1, 8.77, 30.24], [3.29, 8.85, 30.4], [1.1, 15.02, 40.76], [3.29, 15.02, 40.95], [3.29, 15.02, 38.76], [1.1, 15.02, 38.78], [1.1, 15.02, 36.68], [3.29, 15.02, 36.65], [3.29, 15.02, 34.52], [1.1, 15.02, 34.54], [1.1, 15.04, 32.38], [3.29, 15.03, 32.38], [3.29, 15.01, 30.3], [1.1, 15.09, 30.22], [3.29, 12.97, 40.76], [1.1, 12.97, 40.95], [1.1, 12.97, 38.76], [3.29, 12.97, 38.78], [3.29, 12.97, 36.68], [1.1, 12.97, 36.65], [1.1, 12.97, 34.51], [3.29, 12.97, 34.55], [3.29, 12.97, 32.43], [1.1, 12.97, 32.4], [1.1, 12.98, 30.33], [3.29, 12.97, 30.41], [3.29, 0.67, 40.76], [1.1, 0.67, 40.95], [1.1, 0.67, 38.76], [3.29, 0.67, 38.78], [3.29, 0.67, 36.68], [1.1, 0.67, 36.65], [1.1, 0.66, 34.54], [3.29, 0.66, 34.56], [3.29, 0.7, 32.42], [1.1, 0.68, 32.41], [1.1, 0.77, 30.29], [3.29, 0.69, 30.41]], "relaxed_positions_A": [[4.07, 3.41, 7.05], [2.49, 3.41, 7.06], [3.29, 0.26, 7.34], [1.09, 2.53, 7.59], [1.09, 4.27, 7.52], [1.09, 1.49, 8.95], [1.09, 5.17, 9.01], [3.3, 2.93, 9.2], [4.12, 0.7, 9.64], [2.44, 0.7, 9.64], [0.26, 4.73, 10.58], [1.93, 4.73, 10.58], [1.1, 2.45, 11.13], [3.28, 0.29, 11.22], [3.28, 3.95, 11.28], [3.28, 1.21, 12.7], [3.28, 3.02, 12.74], [1.09, 5.22, 12.8], [0.25, 2.0, 13.37], [1.93, 2.0, 13.37], [4.12, 3.46, 14.29], [2.44, 3.46, 14.29], [3.28, 0.24, 14.86], [1.09, 2.45, 14.92], [1.09, 4.26, 14.96], [1.09, 1.53, 16.4], [1.09, 5.18, 16.43], [3.28, 2.98, 16.5], [4.12, 0.73, 17.06], [2.44, 0.73, 17.06], [0.25, 4.74, 17.99], [1.93, 4.74, 17.99], [1.09, 2.49, 18.55], [3.28, 0.29, 18.62], [3.28, 3.94, 18.65], [3.28, 1.21, 20.1], [3.28, 3.02, 20.13], [1.09, 5.22, 20.2], [0.25, 2.0, 20.76], [1.93, 2.0, 20.76], [4.12, 3.46, 21.69], [2.44, 3.46, 21.69], [3.28, 0.24, 22.25], [1.09, 2.45, 22.32], [1.09, 4.26, 22.35], [1.09, 1.52, 23.8], [1.09, 5.17, 23.85], [3.28, 2.97, 23.93], [4.12, 0.7, 24.45], [2.44, 0.7, 24.45], [0.25, 4.72, 25.44], [1.94, 4.72, 25.44], [1.09, 2.45, 25.99], [3.28, 0.21, 25.98], [3.28, 3.92, 26.13], [3.28, 1.1, 27.43], [3.28, 2.88, 27.56], [1.1, 5.45, 27.59], [0.26, 1.86, 28.06], [1.93, 1.86, 28.06], [4.07, 8.87, 7.05], [2.49, 8.87, 7.06], [3.29, 5.73, 7.34], [1.09, 8.0, 7.59], [1.09, 9.74, 7.52], [1.09, 6.96, 8.95], [1.09, 10.64, 9.01], [3.3, 8.4, 9.2], [4.12, 6.16, 9.64], [2.44, 6.16, 9.64], [0.26, 10.19, 10.58], [1.93, 10.19, 10.58], [1.1, 7.92, 11.13], [3.28, 5.76, 11.22], [3.28, 9.42, 11.28], [3.28, 6.67, 12.7], [3.28, 8.49, 12.74], [1.09, 10.69, 12.8], [0.25, 7.47, 13.37], [1.93, 7.47, 13.37], [4.12, 8.93, 14.29], [2.44, 8.93, 14.29], [3.28, 5.71, 14.86], [1.09, 7.92, 14.92], [1.09, 9.73, 14.96], [1.09, 6.99, 16.4], [1.09, 10.65, 16.43], [3.28, 8.44, 16.5], [4.12, 6.2, 17.06], [2.44, 6.2, 17.06], [0.25, 10.2, 17.99], [1.93, 10.2, 17.99], [1.09, 7.96, 18.55], [3.28, 5.75, 18.62], [3.28, 9.41, 18.65], [3.28, 6.67, 20.1], [3.28, 8.49, 20.13], [1.09, 10.69, 20.2], [0.25, 7.47, 20.76], [1.93, 7.47, 20.76], [4.12, 8.93, 21.69], [2.44, 8.93, 21.69], [3.28, 5.71, 22.25], [1.09, 7.92, 22.32], [1.09, 9.73, 22.35], [1.09, 6.99, 23.82], [1.09, 10.67, 23.82], [3.28, 8.44, 23.91], [4.12, 6.18, 24.49], [2.45, 6.18, 24.49], [0.26, 10.3, 25.4], [1.93, 10.3, 25.4], [1.09, 8.12, 25.93], [3.28, 5.73, 26.06], [3.28, 9.5, 26.03], [3.28, 6.73, 27.51], [3.28, 8.5, 27.41], [1.09, 10.84, 27.85], [0.26, 7.68, 28.06], [1.93, 7.68, 28.06], [4.07, 14.34, 7.05], [2.49, 14.34, 7.06], [3.29, 11.2, 7.34], [1.09, 13.46, 7.59], [1.09, 15.2, 7.52], [1.09, 12.43, 8.95], [1.09, 16.11, 9.01], [3.3, 13.87, 9.2], [4.12, 11.63, 9.64], [2.44, 11.63, 9.64], [0.26, 15.66, 10.58], [1.93, 15.66, 10.58], [1.1, 13.39, 11.13], [3.28, 11.23, 11.22], [3.28, 14.89, 11.28], [3.28, 12.14, 12.7], [3.28, 13.95, 12.74], [1.09, 16.16, 12.8], [0.25, 12.94, 13.37], [1.93, 12.94, 13.37], [4.12, 14.4, 14.29], [2.44, 14.4, 14.29], [3.28, 11.18, 14.86], [1.09, 13.38, 14.92], [1.09, 15.2, 14.96], [1.09, 12.46, 16.4], [1.09, 16.12, 16.43], [3.28, 13.91, 16.5], [4.12, 11.66, 17.06], [2.44, 11.66, 17.06], [0.25, 15.67, 17.99], [1.93, 15.67, 17.99], [1.09, 13.42, 18.55], [3.28, 11.22, 18.62], [3.28, 14.87, 18.65], [3.28, 12.14, 20.1], [3.28, 13.95, 20.13], [1.09, 16.16, 20.2], [0.25, 12.94, 20.76], [1.93, 12.94, 20.76], [4.12, 14.4, 21.69], [2.44, 14.4, 21.69], [3.28, 11.18, 22.25], [1.09, 13.38, 22.32], [1.09, 15.2, 22.35], [1.09, 12.47, 23.75], [1.09, 16.11, 23.81], [3.28, 13.93, 23.88], [4.13, 11.69, 24.43], [2.44, 11.69, 24.43], [0.26, 15.65, 25.37], [1.93, 15.65, 25.37], [1.09, 13.39, 25.84], [3.28, 11.29, 26.01], [3.28, 14.85, 26.02], [3.28, 12.18, 27.53], [3.28, 14.0, 27.56], [1.1, 15.57, 27.81], [0.29, 13.1, 28.0], [1.9, 13.1, 28.0], [1.1, 2.72, 40.78], [3.29, 2.72, 40.97], [3.29, 2.72, 38.78], [1.1, 2.72, 38.8], [1.09, 2.72, 36.7], [3.29, 2.72, 36.67], [3.28, 2.72, 34.61], [1.1, 2.72, 34.61], [1.1, 2.71, 32.49], [3.28, 2.74, 32.51], [3.28, 2.7, 29.84], [1.1, 2.79, 30.43], [1.1, 6.82, 40.78], [3.29, 6.82, 40.97], [3.29, 6.82, 38.78], [1.1, 6.82, 38.8], [1.09, 6.83, 36.7], [3.29, 6.82, 36.67], [3.28, 6.83, 34.6], [1.1, 6.83, 34.59], [1.1, 6.85, 32.46], [3.28, 6.81, 32.48], [3.28, 6.84, 29.86], [1.1, 6.74, 30.42], [3.29, 4.77, 40.78], [1.1, 4.77, 40.97], [1.1, 4.77, 38.78], [3.29, 4.77, 38.8], [3.28, 4.77, 36.7], [1.1, 4.77, 36.67], [1.1, 4.78, 34.56], [3.28, 4.78, 34.59], [3.28, 4.77, 32.46], [1.1, 4.78, 32.49], [1.1, 4.75, 30.55], [3.28, 4.77, 30.36], [1.1, 10.92, 40.78], [3.29, 10.92, 40.97], [3.29, 10.92, 38.78], [1.1, 10.92, 38.8], [1.09, 10.93, 36.7], [3.29, 10.92, 36.67], [3.28, 10.93, 34.52], [1.09, 10.92, 34.56], [1.1, 10.87, 32.4], [3.28, 10.91, 32.38], [3.28, 10.97, 30.32], [1.1, 10.88, 30.19], [3.29, 8.87, 40.78], [1.1, 8.87, 40.97], [1.1, 8.87, 38.78], [3.29, 8.87, 38.8], [3.28, 8.88, 36.7], [1.1, 8.87, 36.67], [1.1, 8.87, 34.58], [3.28, 8.87, 34.57], [3.28, 8.84, 32.4], [1.1, 8.87, 32.4], [1.1, 8.73, 30.16], [3.28, 8.83, 30.45], [1.1, 15.02, 40.78], [3.29, 15.03, 40.97], [3.29, 15.02, 38.78], [1.1, 15.02, 38.8], [1.09, 15.03, 36.7], [3.29, 15.03, 36.67], [3.28, 15.02, 34.54], [1.09, 15.02, 34.57], [1.1, 15.08, 32.42], [3.28, 15.04, 32.39], [3.28, 14.98, 30.3], [1.1, 15.09, 30.25], [3.29, 12.97, 40.78], [1.1, 12.97, 40.97], [1.1, 12.97, 38.78], [3.29, 12.97, 38.8], [3.28, 12.98, 36.7], [1.1, 12.98, 36.67], [1.1, 12.97, 34.54], [3.28, 12.98, 34.58], [3.28, 12.98, 32.45], [1.1, 12.98, 32.42], [1.1, 13.0, 30.33], [3.28, 12.98, 30.43], [3.29, 0.67, 40.78], [1.1, 0.67, 40.97], [1.1, 0.67, 38.78], [3.29, 0.67, 38.8], [3.28, 0.67, 36.7], [1.1, 0.67, 36.67], [1.1, 0.68, 34.57], [3.28, 0.68, 34.58], [3.28, 0.72, 32.42], [1.1, 0.68, 32.43], [1.1, 0.8, 30.28], [3.28, 0.71, 30.47]], "largest_force_eV_per_A": 0.053}, "notes_on_the_results": {"warnings": ["Alone, the slab of MgB₄ has states deep in its gap, as a face that isn't fully reconstructed does. Its bare levels, the dipole and the work may therefore be far from a real surface's, and so may the line-up where the crystals hardly bond.", "The Fermi level has reached r²SCAN's own valence band, whose carriers hold it back, so the barriers are less sure. The edges are read just behind the relaxed atoms.", "A negative barrier's size isn't reliable, since the edges were corrected after the charge had settled, and the k-mesh misses the band's extremum. It means that there is little or no barrier, and that the other is about the gap."]}, "run_times": ["structure search with the learned potential PET-MAD and D3 (276 atoms): 757 s on 16 vCPUs (AMD EPYC).", "r²SCAN+rVV10 potentials and edges of a bulk crystal in our DFT code (20 atoms): 4 s on 16 vCPUs (AMD EPYC).", "HSE06 band edges of a bulk crystal in our DFT code (20 atoms): 6 s on 16 vCPUs (AMD EPYC).", "r²SCAN+rVV10 relaxation of a slab in our DFT code, 5 runs (96 to 276 atoms): 107 to 1,185 s each on 16 vCPUs (AMD EPYC, Intel Xeon).", "r²SCAN+rVV10 single point of a slab in our DFT code, 5 runs (96 to 276 atoms): 73 to 477 s each on 16 vCPUs (AMD EPYC)."]}